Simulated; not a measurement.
{"formula": "Ba(SH)2", "space_group": "Pnma", "property": "band gap", "method": {"name": "HSE06, without phonons or spin–orbit coupling, but for the values that name the coupling", "program": "dft", "known_error": "In our tests on crystals other than halides to which it gave 4 to 6 eV, HSE06 missed 14 measured band gaps by 0.4 eV on average, nearly always too narrow, and 28 edges of absorption by as much, either way."}, "notes": ["HSE06's band edges were sought on its k-mesh, at points where the ground state's bands lie at or near their edges, and where its own levels pointed to a narrower gap. So a place that symmetry doesn't fix is usually taken from those bands, and is only rough.", "Coordinates of k are in the reciprocal axes of the conventional cell."], "structure": {"cell": {"a": 11.85, "b": 5.177, "c": 7.687}, "sites": [["Ba", "4c", 0.1605, 0.25, 0.1078], ["H", "4c", 0.4116, 0.25, 0.1849], ["H", "4c", 0.4814, 0.25, 0.8801], ["S", "4c", 0.3703, 0.25, 0.8459], ["S", "4c", 0.3879, 0.25, 0.357]], "relaxed_in": "r²SCAN", "starting_structure": "a guess, made by putting other elements into another crystal's structure, and relaxing or resizing it with learned potentials"}, "values": {"band_gap_eV": 4.46, "gap_type": "indirect", "valence_top_at": "near k = (0, 0, 0.4)", "conduction_bottom_at": "near k = (0, 0.2, 0)", "least_direct_gap_eV": 4.57, "least_direct_gap_at": "Γ", "band_gap_with_spin_orbit_eV": 4.46}, "ground_state": {"method": "r²SCAN", "program": "dft", "energy_above_hull_meV_per_atom": 14, "band_gap_eV": 3.72, "magnetic_order": "none"}, "notes_on_the_results": {"notes": ["Spin–orbit coupling doesn't change the gap in r²SCAN on this structure, and so is taken not to change HSE06's.", "The remaining notes are on the crystal's structure and ground state.", "The crystal lies 14 meV per atom above another structure of this formula, one from our own calculations in space group P2_1/c."]}, "run_times": {"this_property": ["HSE06 single point with band energies (20 atoms, 18 k-points, bands at 8 k-points): 24 s on 16 vCPUs (Intel Xeon).", "r²SCAN+SOC single point with band energies (20 atoms, 24 k-points, with a search for the band edges over many further k-points): 17 s on 16 vCPUs (Intel Xeon).", "Together these used 11 vCPU-minutes.", "Of these, the runs added for a study of the band edges with spin–orbit coupling (methods run: r²SCAN+SOC) used 4.5 vCPU-minutes.", "A calculation may also rest on runs that weren't added for it."]}}